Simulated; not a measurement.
{"material": "amorphous Ge₁₅Si₁₂Ga₅Te₆₈", "family": "chalcogenide glasses", "design": {"Ge": 15, "As": 0, "Sb": 0, "Si": 12, "Ga": 5, "chalcogens": {"Te": 100}}, "nominal_atomic_percent": {"Ge": 15, "Si": 12, "Ga": 5, "Te": 68.0}, "method": "One small cell of this glass, which a learned potential quenched from the melt. r²SCAN-D3 in the DFT code relaxed the atoms without spin, in a cell whose volume the potential had set, and HSE06 was run on the result. A gap lies between a cell's highest filled and lowest empty levels at Γ. The gap without tail states leaves about four orbitals per hundred atoms out of each band. The formation energy is from the elements' crystals, with no correction. The quench is many orders of magnitude faster than any real melt's, and the glass has no hydrogen or pores, so a deposited film may be denser or lighter. This composition may crystallise or unmix when it is really melted. In tests r²SCAN-D3 lowered the potential's resting cells by 20 to 75 meV/atom, so the potential's structures are approximate.", "check_against_measurements": "None of these values has been checked against measurements.", "atoms_in_the_cell": {"Ga": 4, "Ge": 12, "Si": 9, "Te": 54}, "shows_crystalline_order": false, "formation_energy_ev_per_atom": -0.001, "r2scan_gap_ev": 0.568, "r2scan_gap_without_tail_states_ev": 1.161, "hse06_gap_ev": 0.852, "hse06_gap_without_tail_states_ev": 1.539, "relaxation": {"converged": true, "steps": 38, "energy_change_ev": -2.965, "largest_force_left_ev_per_angstrom": 0.032}, "structure_from_the_learned_potential": {"cubic_cell_side_angstrom": 14.075, "positions_angstrom": {"Ga": [[9.083, 2.496, 13.081], [3.179, 5.622, 5.32], [13.282, 13.142, 6.599], [6.83, 6.608, 3.279]], "Ge": [[7.786, 5.138, 10.21], [5.125, 8.785, 5.189], [4.325, 1.814, 6.893], [9.666, 6.314, 11.597], [13.904, 13.672, 10.455], [7.052, 11.186, 0.235], [4.187, 6.214, 11.233], [1.987, 2.789, 10.464], [5.035, 13.286, 8.857], [7.463, 14.066, 5.86], [12.825, 10.563, 9.028], [6.795, 12.138, 4.369]], "Si": [[0.493, 6.255, 2.363], [10.38, 7.045, 5.579], [7.849, 0.577, 13.82], [6.13, 9.506, 10.57], [8.592, 4.159, 0.735], [11.559, 3.047, 10.989], [13.937, 12.218, 2.791], [12.488, 6.214, 4.962], [0.059, 9.459, 0.242]], "Te": [[10.946, 13.497, 7.771], [1.855, 5.427, 10.344], [2.335, 3.326, 6.3], [9.122, 5.285, 6.88], [3.814, 13.299, 6.477], [9.073, 2.654, 10.413], [5.376, 0.927, 13.534], [7.578, 13.418, 8.414], [8.497, 11.329, 2.505], [12.258, 12.698, 0.974], [5.768, 6.187, 5.749], [4.563, 1.787, 9.573], [0.26, 6.937, 14.027], [3.869, 7.826, 13.276], [10.912, 9.05, 6.962], [12.048, 5.5, 10.82], [5.907, 4.393, 11.974], [5.171, 7.587, 9.231], [13.43, 2.039, 9.463], [8.544, 12.572, 12.618], [0.982, 10.432, 12.157], [9.98, 0.356, 5.314], [13.871, 8.595, 10.492], [9.685, 3.054, 2.772], [13.793, 8.102, 3.903], [2.835, 5.484, 2.708], [1.458, 13.734, 12.535], [4.65, 12.422, 0.443], [8.382, 9.698, 9.364], [4.452, 12.618, 3.373], [1.868, 7.368, 6.871], [11.7, 12.292, 10.794], [7.009, 10.252, 6.189], [9.843, 8.974, 11.563], [2.921, 9.809, 6.132], [6.551, 8.695, 13.021], [11.709, 10.017, 0.647], [13.393, 5.32, 7.115], [6.449, 2.396, 5.528], [8.488, 0.507, 2.222], [12.774, 4.59, 3.055], [1.597, 10.539, 1.945], [1.134, 0.285, 3.233], [5.334, 8.687, 2.612], [6.272, 4.651, 1.636], [4.51, 11.447, 10.695], [9.788, 6.268, 0.153], [12.772, 11.282, 4.82], [0.923, 12.242, 8.429], [11.231, 3.489, 6.918], [11.662, 2.1, 13.309], [1.754, 2.343, 13.046], [9.291, 7.63, 3.409], [13.583, 1.287, 5.212]]}}, "structure_relaxed_by_dft": {"cubic_cell_side_angstrom": 14.075, "positions_angstrom": {"Ga": [[9.044, 2.641, 13.207], [2.808, 5.266, 5.377], [0.058, 13.78, 6.261], [6.505, 6.618, 3.185]], "Ge": [[8.273, 5.609, 9.969], [4.687, 8.708, 4.928], [4.857, 1.638, 7.299], [9.765, 6.744, 11.735], [13.829, 13.976, 10.69], [7.296, 10.932, 0.433], [3.822, 6.46, 10.706], [2.073, 2.847, 10.509], [5.773, 13.086, 9.147], [7.963, 13.748, 6.095], [12.634, 11.3, 8.732], [6.816, 12.07, 4.609]], "Si": [[14.029, 6.062, 2.418], [10.064, 7.011, 5.699], [7.932, 0.683, 0.005], [5.884, 9.374, 10.576], [8.555, 4.508, 0.608], [11.582, 3.402, 11.228], [0.055, 12.003, 2.593], [11.992, 5.871, 4.975], [14.069, 9.136, 14.04]], "Te": [[11.767, 0.537, 7.281], [1.472, 5.48, 10.311], [2.784, 3.225, 7.126], [8.601, 5.49, 7.158], [4.285, 13.138, 6.916], [9.145, 2.939, 10.488], [5.405, 0.906, 13.984], [8.3, 12.977, 8.561], [8.631, 11.747, 2.7], [12.317, 12.373, 0.888], [5.324, 6.219, 5.592], [5.337, 1.47, 9.897], [0.141, 6.573, 14.018], [3.84, 7.18, 13.206], [11.007, 8.984, 6.724], [12.026, 5.833, 10.747], [5.779, 4.753, 10.35], [4.08, 8.469, 9.084], [13.431, 2.346, 9.727], [8.632, 12.653, 12.944], [1.096, 10.057, 11.97], [10.408, 13.31, 5.245], [13.73, 9.098, 9.827], [9.293, 3.841, 2.916], [13.158, 7.854, 3.966], [2.17, 4.911, 2.849], [1.553, 13.993, 12.619], [4.923, 12.397, 0.79], [8.025, 9.089, 9.244], [4.532, 12.819, 3.628], [1.665, 6.968, 7.044], [11.746, 12.567, 10.989], [6.615, 9.986, 6.14], [9.766, 9.336, 11.368], [2.249, 9.287, 5.631], [6.392, 8.067, 12.708], [11.671, 9.729, 0.457], [12.974, 4.872, 7.058], [6.922, 2.073, 5.775], [8.861, 0.592, 2.389], [12.31, 4.119, 3.082], [1.486, 10.019, 1.816], [0.977, 0.234, 2.254], [5.015, 8.611, 2.347], [6.303, 4.366, 1.846], [4.954, 11.675, 11.161], [9.546, 6.793, 0.32], [13.462, 11.568, 4.992], [0.965, 12.785, 8.65], [10.629, 3.298, 6.924], [11.668, 2.365, 13.48], [1.741, 2.607, 13.136], [8.902, 7.665, 3.471], [1.531, 1.298, 4.821]]}}, "run_times": ["a learned potential's quench at 0.5 K/ps in LAMMPS, 4 melts to a run, 4 runs (400 atoms): 4,419 to 5,555 s each on 4 vCPUs (AMD EPYC).", "a learned potential's quench of 6 small cells in LAMMPS (81 atoms): 201 s on 4 vCPUs (AMD EPYC).", "r²SCAN-D3 relaxation, 6 runs (79 to 81 atoms): 110 to 1,562 s each on 16 vCPUs (AMD EPYC, Intel Xeon).", "r²SCAN-D3 single point, 6 runs (79 to 81 atoms): 10 to 27 s each on 16 vCPUs (AMD EPYC, Intel Xeon).", "HSE06 single point, 6 runs (79 to 81 atoms): 26 to 65 s each on 16 vCPUs (AMD EPYC)."]}